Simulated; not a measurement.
{"title": "Diffusion of Br through NiSi, as an interstitial", "series": ["Br in silicides, between the sites", "Light impurities in NiSi, between the sites"], "method": "Plane-wave PAW DFT in VASP 6.6.1, in a neutral periodic cell of the ideal crystal, of fixed size, with no spin–orbit coupling. The supercells have no spin, though PBEsol tested the guest's main structures for a moment. The learned potentials PET-MAD-S 1.6 and PET-OMat-S 1.0 proposed structures and shaped the optimiser's steps, and give none of the values. r²SCAN relaxed them with quicker settings: a coarse 2×2×2 k-mesh, a smearing of 0.2 eV, a cutoff of 400 eV, and softer PAW datasets, some with fewer semicore shells. Those also gave the guest's force constants, by central differences with the host held still. Its final energies are single points at 500 eV, with the recommended or harder datasets, on a 5×5×5 mesh in the coarse mesh's density (Harris's energy), extrapolated from a smearing of 0.1 eV to none. For those each structure was given any symmetry that it had within 0.1 Å, and stretched to those datasets' lattice, which was relaxed at 800 eV. r²SCAN+rVV10, PBEsol and RPBE gave single points at those structures on the coarse mesh, stretched to each one's own lattice (for r²SCAN+rVV10 only to first order, by the pressure), and take r²SCAN's correction for the mesh and its force constants. Each relaxed its own gases and elements.", "search": "Between them the potentials found 99 forms and tried 267 paths. r²SCAN's runs on those that could matter numbered 161 for single points, 14 for relaxations and 15 for searches for saddles. Each new saddle that converged was followed down to its ends. Twenty random cases were searched again, harder and from another seed but with the same potentials. They gave no path that was over 0.02 eV (1%) lower. The guest may push out a host atom that stays near, but the crystal has no other defect. In a real film, grain boundaries are often much faster than the lattice.", "definitions": "A migration barrier is the highest saddle of the lowest path found on which the guest can travel without end in those directions, over its lowest form. Directions are on the conventional cell's three axes. The diffusivity is a lone interstitial's, from harmonic transition-state theory for each hop found, summed over the crystal's network of them. It counts only the guest's own vibrations, and leaves out the host's, tunnelling, recrossing, expansion, melting and changes of phase. The theory fails where a barrier is under a few kT, and an error of 0.1 eV is 0.75 decades at 400 °C. The activation energy and D₀ are those of the tangent to ln D against 1/kT. The permeability is the interstitials' steady flux times a film's thickness, with 1 bar of each named gas on one side and no guest on the other. It assumes a dilute solution, surfaces in equilibrium with the gases, and that no compound of the guest forms, so under a reactive gas it's only a coefficient, to be scaled down to the guest's real activity. A relaxation volume is the defect's swelling of the crystal at a fixed shape: the rise in the cell's pressure times its volume, over the bulk modulus for an even scaling of the perfect crystal. A free crystal's can differ much where the crystal is anisotropic or its atoms shift under pressure, and a small one even in sign. The strain energy is roughly what the even swelling would release, and hasn't been taken off.", "known_errors": "We found no sound measurement for this sort of guest and host, so these values are unchecked. In tests, a still finer mesh moved barriers by up to 0.04 eV (3%) in eight cases, harder datasets at 600 eV by up to 0.01 eV (1%) in six, and a self-consistent density by as much in five. The fine mesh's own correction can be 0.2 eV (about 10%), so the path that the coarse one chose may not be quite the lowest. The cell's size wasn't tested. Relaxation volumes come from the coarse mesh, and were up to 12% off for five interstitials, and probably about 20% for copper's vacancy, though one doubtful test gave 50%. A hop that seemed to lie well under the highest had only one single point, which can miss its top.", "doubts": ["Some of these results are doubtful; see the notes after them."], "host": {"name": "NiSi", "structure": "MnP type", "space_group": "Pnma (62)", "r²SCAN lattice constants, Å": [5.109, 3.343, 5.572], "r²SCAN bulk modulus, under a uniform stretch with no relaxation, GPa": 191, "supercell": "96 sites, about 11 Å or more from their images", "formation energy, eV per atom": {"r²SCAN": -0.48, "r²SCAN+rVV10": -0.49, "PBEsol": -0.59, "RPBE": -0.47}, "r²SCAN mean Bader charges, e": {"Ni": -0.55, "Si": 0.55}}, "traps": "In r²SCAN, the Ni vacancy binds this guest by 2.03 eV. That vacancy isn't a plain one: with the guest a host atom takes another element's site. In r²SCAN, the Si vacancy binds this guest by 3.99 eV. With vacancies in equilibrium, r²SCAN has at most about 10^-17 of the guests as interstitials at 400 °C. So a measured diffusivity would be that much lower, unless the guest moves faster with vacancies, which wasn't calculated. Such traps lower the effective diffusivity, but not the steady permeation by interstitials.", "values": {"migration barrier along [0 1 0], eV": {"static": {"r²SCAN": 1.95, "r²SCAN+rVV10": 1.99, "PBEsol": 2.06, "RPBE": 1.89}, "with zero-point energies": {"r²SCAN": 1.95, "r²SCAN+rVV10": 1.99, "PBEsol": 2.06, "RPBE": 1.89}}, "migration barrier in all three dimensions, eV": {"static": {"r²SCAN": 2.24, "r²SCAN+rVV10": 2.29, "PBEsol": 2.24, "RPBE": 2.07}, "with zero-point energies": {"r²SCAN": 2.24, "r²SCAN+rVV10": 2.29, "PBEsol": 2.24, "RPBE": 2.07}}, "agreement": "r²SCAN, r²SCAN+rVV10, PBEsol and RPBE put the lowest static barrier from 1.89 to 2.06 eV, a spread of 9% of r²SCAN's value.", "diffusivity in the fastest direction": {"direction, in r²SCAN at 400 °C": "along [0 1 0]", "log₁₀ D, with D in m²/s": {"100 °C": {"r²SCAN": -33.5, "r²SCAN+rVV10": -34.0, "PBEsol": -34.7, "RPBE": -32.3}, "400 °C": {"r²SCAN": -21.7, "r²SCAN+rVV10": -22.0, "PBEsol": -22.3, "RPBE": -20.9}, "800 °C": {"r²SCAN": -16.3, "r²SCAN+rVV10": -16.4, "PBEsol": -16.5, "RPBE": -15.7}}, "activation energy at 400 °C, eV": {"r²SCAN": 1.96, "r²SCAN+rVV10": 1.99, "PBEsol": 2.07, "RPBE": 1.87}, "log₁₀ D₀ at 400 °C, with D₀ in m²/s": {"r²SCAN": -7.1, "r²SCAN+rVV10": -7.1, "PBEsol": -6.8, "RPBE": -6.9}}, "diffusivity in the slowest direction": {"direction, in r²SCAN at 400 °C": "along [0 0 1]", "log₁₀ D, with D in m²/s": {"100 °C": {"r²SCAN": -36.9, "r²SCAN+rVV10": -37.6, "PBEsol": -36.9, "RPBE": -34.5}, "400 °C": {"r²SCAN": -23.6, "r²SCAN+rVV10": -23.9, "PBEsol": -23.5, "RPBE": -22.2}, "800 °C": {"r²SCAN": -17.5, "r²SCAN+rVV10": -17.7, "PBEsol": -17.3, "RPBE": -16.6}}, "activation energy at 400 °C, eV": {"r²SCAN": 2.2, "r²SCAN+rVV10": 2.25, "PBEsol": 2.23, "RPBE": 2.02}, "log₁₀ D₀ at 400 °C, with D₀ in m²/s": {"r²SCAN": -7.2, "r²SCAN+rVV10": -7.1, "PBEsol": -6.7, "RPBE": -7.0}}, "log₁₀ of the permeability in the fastest direction, in atoms m⁻¹ s⁻¹": {"under Br₂": {"100 °C": {"r²SCAN": -83.9, "r²SCAN+rVV10": -82.8, "PBEsol": -80.4, "RPBE": -79.7}, "400 °C": {"r²SCAN": -38.9, "r²SCAN+rVV10": -38.3, "PBEsol": -36.8, "RPBE": -36.4}, "800 °C": {"r²SCAN": -18.0, "r²SCAN+rVV10": -17.6, "PBEsol": -16.6, "RPBE": -16.4}}, "under HBr and H₂": {"100 °C": {"r²SCAN": -91.6, "r²SCAN+rVV10": -90.4, "PBEsol": -87.9, "RPBE": -86.6}, "400 °C": {"r²SCAN": -43.4, "r²SCAN+rVV10": -42.7, "PBEsol": -41.2, "RPBE": -40.4}, "800 °C": {"r²SCAN": -20.9, "r²SCAN+rVV10": -20.5, "PBEsol": -19.5, "RPBE": -19.0}}}}, "the lowest form, in r²SCAN": {"form": "The guest is on a site of Si, 0.12 Å from its centre. An atom of Si (2.7 Å from the guest) stands on a site of Ni. An atom of Ni (2.9 Å from the guest) lies off the sites, or shares one.", "guest's nearest atoms' distances, Å": {"Ni": [2.41, 2.49, 2.49, 2.5, 2.5, 2.9], "Si": [2.7, 2.82, 2.82]}, "guest's Bader charge, e": -0.39, "guest's Bader volume, Å³": 17.3, "quanta of the guest's vibrations, meV": [17, 18, 21], "relaxation volume, Å³": 27.7, "strain energy of the fixed cell, eV": 0.4, "atoms around the guest (x y z from it, Å)": "Ni -1.02 0.00 -2.19; Ni -1.14 1.74 1.37; Ni -1.14 -1.74 1.37; Ni 1.49 1.87 0.75; Ni 1.49 -1.87 0.75; Si 1.77 0.00 -2.04; Si -2.02 1.73 -0.94; Si -2.02 -1.73 -0.94; Ni 2.90 0.00 -0.09; Si 2.40 0.00 2.05; Si -2.68 0.00 1.93; Si -0.16 -3.35 0.04; Si -0.16 3.35 0.04; Si 0.59 1.71 2.89; Si 0.59 -1.71 2.89; Si 0.63 1.83 -2.84; Si 0.63 -1.83 -2.84"}, "the highest saddle for travel along [0 1 0], in r²SCAN": {"on a hop in which": "an atom of Ni moves 1.66 Å, the guest moves 1.55 Å and an atom of Si moves 1.44 Å", "form": "The guest lies 0.96 Å from the nearest site, which is one of Si. Sites with no atom of their own within 0.7 Å: Si (1.0 Å from the guest), Ni (1.5 Å from the guest). An atom of Ni (2.2 Å from the guest) lies off the sites, or shares one. An atom of Si (2.6 Å from the guest) lies off the sites, or shares one.", "guest's nearest atoms' distances, Å": {"Ni": [2.23, 2.26, 2.85], "Si": [2.46, 2.57, 2.67]}, "guest's Bader charge, e": -0.5, "guest's Bader volume, Å³": 17.4, "quanta of the guest's vibrations across the path, meV": [20, 24], "relaxation volume, Å³": 29.0, "strain energy of the fixed cell, eV": 0.44, "atoms around the guest (x y z from it, Å)": "Ni 1.09 -0.85 1.76; Ni -1.99 -0.98 0.44; Si 1.79 -0.78 -1.50; Si -0.41 2.33 -1.02; Si -0.32 -2.63 -0.27; Ni 0.63 0.97 -2.60; Ni -1.99 0.97 -1.88; Si -0.99 -0.84 2.67; Ni 0.70 2.74 1.04; Si 2.33 1.04 1.73; Si -1.01 -0.77 -3.05; Ni -1.97 2.64 0.45; Si -2.80 0.86 1.61; Ni 3.24 -0.76 0.38; Si 1.84 2.58 -1.26; Ni 0.60 1.02 3.24; Ni 0.61 -2.47 -2.40"}, "the highest saddle for travel in all three dimensions, in r²SCAN": {"on a hop in which": "an atom of Si moves 1.63 Å, an atom of Si moves 1.27 Å and the guest moves 1.14 Å", "form": "The guest lies 1.55 Å from the nearest site, which is one of Si. Sites with no atom of their own within 0.7 Å: Si (1.5 Å from the guest), Si (1.8 Å from the guest). An atom of Si (2.3 Å from the guest) lies off the sites, or shares one. An atom of Si (2.6 Å from the guest) lies off the sites, or shares one.", "guest's nearest atoms' distances, Å": {"Ni": [2.21, 2.26, 2.33], "Si": [2.28, 2.59, 2.83]}, "guest's Bader charge, e": -0.63, "guest's Bader volume, Å³": 17.5, "quanta of the guest's vibrations, meV": [22, 26, 29], "relaxation volume, Å³": 32.0, "strain energy of the fixed cell, eV": 0.54, "atoms around the guest (x y z from it, Å)": "Ni -0.15 2.19 0.28; Ni -0.29 -0.11 -2.24; Si 2.26 -0.08 -0.30; Ni -0.20 -2.30 0.31; Si -1.16 -1.11 2.03; Si -1.78 1.72 -1.36; Si -1.82 -1.86 -1.39; Si 0.73 1.74 2.45; Ni 2.50 1.76 0.94; Ni -2.67 1.72 0.87; Ni 2.54 -1.89 0.93; Si 0.99 -1.83 2.56; Ni -2.78 -1.83 0.81; Ni 2.34 -0.07 -2.57"}, "path": {"about": "These hops can be repeated without end, with any steps between forms that differ by under 0.35 Å, which are taken to have no barrier and aren't listed. Energies here are r²SCAN's with the quicker settings, which can be 0.1 eV or more off, over form A, which is the lowest. A form with no energy wasn't fully relaxed in DFT, and its shape may be a learned potential's. A is in none of these hops, so the barrier includes their forms' height over it, and reaching them from A may cost more.", "forms": {"A": {"energy, eV": 0.0, "form": "The guest is on a site of Si, 0.12 Å from its centre. An atom of Si (2.7 Å from the guest) stands on a site of Ni. An atom of Ni (2.9 Å from the guest) lies off the sites, or shares one.", "guest's nearest atoms' distances, Å": {"Ni": [2.41, 2.49, 2.49, 2.5, 2.5, 2.9], "Si": [2.7, 2.82, 2.82]}}, "B": {"energy, eV": null, "form": "The guest is on a site of Ni, 0.68 Å from its centre. Site with no atom of its own within 0.7 Å: Si (2.0 Å from the guest). An atom of Ni (2.5 Å from the guest) lies off the sites, or shares one. An atom of Si (2.8 Å from the guest) lies off the sites, or shares one.", "guest's nearest atoms' distances, Å": {"Ni": [2.24, 2.49], "Si": [2.38, 2.38, 2.81, 2.88]}}, "C": {"energy, eV": 0.89, "form": "The guest is on a site of Ni, 0.66 Å from its centre. An atom of Ni (2.5 Å from the guest) lies off the sites, or shares one.", "guest's nearest atoms' distances, Å": {"Ni": [2.34, 2.5, 2.91], "Si": [2.39, 2.39, 2.55, 2.71, 3.03, 3.03]}}, "D": {"energy, eV": 1.6, "form": "The guest is on a site of Si, 0.53 Å from its centre. An atom of Si (2.4 Å from the guest) lies off the sites, or shares one.", "guest's nearest atoms' distances, Å": {"Ni": [2.24, 2.27, 2.6, 2.72, 2.72, 2.84], "Si": [2.43, 2.74]}}, "E": {"energy, eV": 1.0, "form": "The guest is on a site of Si, 0.18 Å from its centre. An atom of Si (3.9 Å from the guest) lies off the sites, or shares one.", "guest's nearest atoms' distances, Å": {"Ni": [2.33, 2.4, 2.42, 2.5, 2.53, 2.54], "Si": [2.85, 2.92]}}, "F": {"energy, eV": 0.77, "form": "The guest is on a site of Si, 0.12 Å from its centre. Site with no atom of its own within 0.7 Å: Si (2.6 Å from the guest). An atom of Si (3.2 Å from the guest) lies off the sites, or shares one. An atom of Si (3.5 Å from the guest) lies off the sites, or shares one.", "guest's nearest atoms' distances, Å": {"Ni": [2.36, 2.42, 2.45, 2.49, 2.51, 2.56], "Si": [2.84]}}, "G": {"energy, eV": 1.12, "form": "The guest lies 0.77 Å from the nearest site, which is one of Si. Site with no atom of its own within 0.7 Å: Si (0.8 Å from the guest). An atom of Si (2.5 Å from the guest) lies off the sites, or shares one.", "guest's nearest atoms' distances, Å": {"Ni": [2.2, 2.25, 2.25, 2.81], "Si": [2.51, 2.66]}}}, "hops": [{"from": "B", "to": "C", "top, eV": null, "note": "No saddle was shown to join these forms. The path is a learned potential's or a straight one, which DFT checked only by single points."}, {"from": "C", "to": "D", "in which": "an atom of Ni moves 1.66 Å, the guest moves 1.55 Å and an atom of Si moves 1.44 Å", "top, eV": 1.96}, {"from": "D", "to": "E", "in which": "an atom of Si moves 1.83 Å and an atom of Si moves 1.78 Å", "top, eV": 1.72}, {"from": "E", "to": "F", "in which": "an atom of Si moves 1.79 Å and an atom of Si moves 1.69 Å", "top, eV": 1.83}, {"from": "F", "to": "G", "in which": "an atom of Si moves 2.6 Å and an atom of Si moves 1.51 Å", "top, eV": 1.94}, {"from": "G", "to": "F", "in which": "an atom of Si moves 2.6 Å and an atom of Si moves 1.51 Å", "top, eV": 1.94}, {"from": "F", "to": "E", "in which": "an atom of Si moves 1.79 Å and an atom of Si moves 1.69 Å", "top, eV": 1.83}, {"from": "E", "to": "D", "in which": "an atom of Si moves 1.83 Å and an atom of Si moves 1.78 Å", "top, eV": 1.72}, {"from": "D", "to": "C", "in which": "an atom of Ni moves 1.66 Å, the guest moves 1.55 Å and an atom of Si moves 1.44 Å", "top, eV": 1.96}, {"from": "C", "to": "B", "top, eV": null, "note": "No saddle was shown to join these forms. The path is a learned potential's or a straight one, which DFT checked only by single points."}]}, "notes_on_the_results": {"doubts": ["The fixed cell holds 0.40 eV of strain with the lowest interstitial, and in a larger one its energy would probably be lower by half of that or more.", "The fixed cell holds 0.44 eV of strain with the highest saddle, and in a larger one its energy would probably be lower by half of that or more.", "The fixed cell holds 0.54 eV of strain with the highest saddle of a further direction, and in a larger one its energy would probably be lower by half of that or more.", "At a limiting saddle it's mostly the host's atoms that move, so its prefactor assumes a quantum of 20 meV for them."]}, "run_times": ["a perfect crystal, relaxed in r²SCAN in VASP, 4 runs (1 to 8 atoms): 64 to 976 s each on 32 vCPUs (AMD EPYC, Intel Xeon).", "a perfect crystal, relaxed in PBEsol in VASP, 3 runs (1 to 8 atoms): 35 to 882 s each on 32 vCPUs (AMD EPYC, Intel Xeon).", "a perfect crystal, relaxed in RPBE in VASP, 3 runs (1 to 8 atoms): 33 to 1,000 s each on 32 vCPUs (AMD EPYC, Intel Xeon).", "a perfect crystal, relaxed in r²SCAN+rVV10 in VASP, 3 runs (1 to 8 atoms): 77 to 1,468 s each on 32 vCPUs (AMD EPYC, Intel Xeon).", "a reference gas, relaxed in r²SCAN in VASP, with its vibrations, 3 runs (2 atoms): 171 to 225 s each on 16 vCPUs (AMD EPYC).", "a reference gas, relaxed in PBEsol in VASP, with its vibrations, 3 runs (2 atoms): 78 to 195 s each on 16 vCPUs (AMD EPYC).", "a reference gas, relaxed in RPBE in VASP, with its vibrations, 3 runs (2 atoms): 80 to 177 s each on 16 vCPUs (AMD EPYC).", "a reference gas, relaxed in r²SCAN+rVV10 in VASP, with its vibrations, 3 runs (2 atoms): 389 to 766 s each on 16 vCPUs (AMD EPYC).", "single points in r²SCAN and r²SCAN+rVV10 in VASP, with Bader charges by critic2, and r²SCAN's levels on the fine mesh, 8 runs (96 to 97 atoms): 2,562 to 6,917 s each on 32 vCPUs (AMD EPYC, Intel Xeon).", "a PBEsol single point in VASP, on the coarse mesh, 8 runs (96 to 97 atoms): 401 to 661 s each on 16 vCPUs (AMD EPYC, Intel Xeon).", "a RPBE single point in VASP, on the coarse mesh, 8 runs (96 to 97 atoms): 521 to 792 s each on 16 vCPUs (AMD EPYC).", "a search for forms and paths with the learned potential PET-MAD-S 1.6, which only proposes structures (97 atoms): 1,480 s on 8 vCPUs (AMD EPYC).", "a search for forms and paths with the learned potential PET-OMat-S 1.0, which only proposes structures (97 atoms): 1,240 s on 8 vCPUs (Intel Xeon).", "the choice of the next runs, with any further paths from the learned potential PET-MAD-S 1.6, 28 runs: 3 to 247 s each on 4 vCPUs (AMD EPYC, Intel Xeon).", "a r²SCAN single point in VASP, to screen a proposed structure, 161 runs (97 atoms): 425 to 1,600 s each on 16 vCPUs (AMD EPYC, Intel Xeon).", "a r²SCAN relaxation in VASP, with the guest's force constants, 14 runs (97 atoms): 1,286 to 3,859 s each on 32 vCPUs (AMD EPYC, Intel Xeon).", "a r²SCAN search for a saddle in VASP, with the guest's force constants and a descent to its ends, 14 runs (97 atoms): 3,434 to 8,223 s each on 32 vCPUs (AMD EPYC, Intel Xeon).", "a r²SCAN search for a saddle in VASP, from an elastic band, with the guest's force constants and a descent to its ends (97 atoms): 19,907 s on 32 vCPUs (AMD EPYC).", "PBEsol single points in VASP, with and without spin, 2 runs (97 atoms): 1,024 to 1,589 s each on 16 vCPUs (AMD EPYC)."]}